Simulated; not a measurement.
{"formula": "Ti4Zn3", "space_group": "P6/mmm", "property": "Bader charges", "method": {"name": "r²SCAN, with Bader's analysis of the density", "program": "our DFT code", "known_error": "In our tests on over 100 crystals, our DFT code's and VASP's mean charges of an element differed by 0.01 e in the median, and by about 0.3 e at most, in perchlorates, where our DFT code's match a calculation with all the electrons."}, "notes": ["Sites are numbered by element in the order of the structure's list, and are given only where an element's atoms differ by 0.05 e or more.", "A Bader charge is not an oxidation state: in a salt it's usually smaller, and in an alloy it also counts how the atoms share the space.", "Our own script averages the atoms' charges, and gives any maximum of the density on a bond between two like atoms of a non-metal or metalloid to those atoms.", "Electrons between the atoms, as in an electride, count as an atom's unless the density has a maximum there.", "The remaining notes are on the crystal's structure and ground state.", "r²SCAN can give a metal moments that are too large, or that the real one lacks, and can choose the wrong order."], "structure": {"cell": {"a": 5.046, "c": 4.892}, "sites": [["Ti", "2c", "1/3", "2/3", 0], ["Ti", "2e", 0, 0, 0.2339], ["Zn", "3g", 0.5, 0, 0.5]], "relaxed_in": "r²SCAN", "starting_structure": "a guess, made by putting other elements into another crystal's structure, and relaxing or resizing it with learned potentials"}, "values": {"mean_charges_e": {"Ti": 0.67, "Zn": -0.89}, "charges_of_unlike_sites_e": {"Ti1": 0.9, "Ti2": 0.44}, "mean_basin_volumes_Å3": {"Ti": 14.0, "Zn": 17.3}}, "ground_state": {"method": "r²SCAN", "program": "our DFT code", "energy_above_hull_meV_per_atom": 27, "magnetic_order": "ferromagnetic"}, "run_times": {"this_property": ["Our DFT code, r²SCAN single point with Bader charges (7 atoms, 1,440 k-points, spin-polarised): 53 s on 4 vCPUs (AMD EPYC)."]}}